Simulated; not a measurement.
{"material": "I4/mmm HfH₂(101) on Pbca ZnSb(010)", "family": "metals on semiconductors and insulators", "design": {"substrate": "ZnSb", "film": "HfH2", "fit": 1}, "method": "One abrupt interface between two stoichiometric slabs in vacuum, at 0 K, with the film strained to the substrate. Indices are on the axes of each space group's standard setting. Each crystal was relaxed beforehand in r²SCAN+rVV10 in VASP. The learned potential PET-MAD ranked its faces and endings, and with D3 chose the arrangement, and but for magnetic metals and some other magnets set the film's thinning and inner displacements and each slab's far face, which DFT holds as they are. r²SCAN+rVV10 in our DFT code (PAW, 480 eV, dipole correction) relaxed up to 6 Å on each side of the interface, and the same atoms of each slab alone, for up to three pairs of endings. The values are those of the pair with the highest work of separation less the cost of its two cuts, which is the potential's less what the bare slabs gain in DFT. Band edges are those of the unstrained bulk crystals in HSE06, plus any spin–orbit shift, lined up by the atoms' potentials in each slab's middle, and followed to the interface along any field there. The spin–orbit shifts of ZnSb are from r²SCAN in VASP.", "check_against_measurements": {"summary": "The barriers were compared with published measurements on 249 pairs, whatever face was measured and with a pair's two barriers related by its measured gap, and were 0.45 eV off for electrons and 0.53 for holes (root mean square), with the largest misses on wide gaps. Their differences between two substrates under one metal beat predicting none, though for electrons only narrowly without the gaps of over 5 eV, but those between two metals on one substrate didn't: they were 0.44 eV off against 0.38, though 70% of those measured at 0.2 eV or more had the right sign. The works were compared with those of 62 pairs, mostly from liquid drops on ceramics or glass and then raised by 28% (the median by which the solid metals' calculated surface energies exceed their liquids' measured surface tensions), and were 0.76 J/m² too high on average, most of all on nitrides, SiC and diamond, and their differences were worse than predicting none (1.04 against 0.54 J/m²). The dipole is unchecked. Where two metals' barriers were calculated to differ by 0.65 eV or more, the measured difference was typically a third of that, so a ranking of metals is the calculation's, and may not hold in real contacts. The 25 electron barriers that were calculated at 0.6 eV or less, with 1.5 eV or more for holes, were 0.5 eV too low on average. About a fifth of the library was added after this comparison: most of its magnets, ordered alloys and semimetals, every crystal of over 24 atoms, and those with Pr, Nd or a noble gas. Eleven electron barriers with those metals, seven of them Cr's, were then 0.77 eV off, or 0.43 without Cr on BN, which was 2.2 eV too low. Three more were stopped unfinished.", "properties": {"electron barrier": {"bar": "missed, with an error in a change of substrate of 0.63 eV, against a bar of 0.40 and 1.31 for predicting no change", "least_change_taken_as_resolved": "0.65 eV"}, "hole barrier": {"bar": "missed, with an error in a change of substrate of 0.80 eV, against a bar of 0.40 and 1.71 for predicting no change", "least_change_taken_as_resolved": "0.8 eV"}}, "failed": {"a barrier's change between two metals on one substrate": "an error of 0.44 eV, against a bar of 0.40 and 0.38 for predicting no change", "work of separation": "an error in a change of 1.04 J/m², against a bar of 0.45 and 0.54 for predicting no change"}}, "known_limit": "Against measurements of liquid metals on crystals with a gap, this method's works of separation did worse than predicting no change. They are those of ideal, clean faces, and can be many times the measured ones, above all on diamond, SiC and nitrides.", "warnings": ["Nothing tests how far the two crystals would react in time, or whether this interface could be grown. Other faces, endings or oxygen contents can give very different values."], "caution": "Some of these results are doubtful; see the notes after them.", "substrate": {"formula": "ZnSb", "space_group": "Pbca", "lattice_lengths_A": [6.194, 7.691, 8.097], "face": "(010)", "cells_in_the_ending": 1, "outer_planes_before_relaxing": "Zn₂Sb₂, Zn₂Sb₂ at 1.5 Å", "on_the_relaxed_bare_face": "each element's outermost atom lies at a depth of 0.0 Å for Sb and 0.9 Å for Zn", "hse06_gap_eV": 0.57, "r2scan_rvv10_gap_without_spin_orbit_coupling_eV": 0.43, "spin_orbit_coupling_included": true, "bare_ionisation_energy_eV": 4.56, "bare_electron_affinity_eV": 3.98}, "film": {"formula": "HfH2", "space_group": "I4/mmm", "lattice_lengths_A": [3.45, 3.45, 4.309], "face": "(101)", "cells_in_the_ending": 1, "outer_planes_before_relaxing": "H, Hf at 0.7 Å, H at 1.3 Å, H at 2.7 Å", "on_the_relaxed_bare_face": "each element's outermost atom lies at a depth of 0.0 Å for H and 0.9 Å for Hf", "note": "The lattice lengths are the unstrained crystal's, and the bare levels the strained film's.", "bare_work_function_eV": 3.88}, "fit": "11 cells of HfH₂(101) on 2 of ZnSb(010), with [31-3] along [001], in 100.3 Å² and 228 atoms; the film is strained by +0.2% and −4.5% in the plane and +2.7% along its normal", "values": {"electron_barrier_eV": 0.38, "hole_barrier_eV": 0.19, "work_of_separation_J_per_m2": 1.24, "shortest_distance_across_A": 2.17, "interface_dipole_eV": -0.49}, "standard_errors": {}, "definitions": {"electron_barrier_eV": "The substrate's conduction edge less the Fermi level.", "hole_barrier_eV": "The Fermi level less the substrate's valence edge.", "work_of_separation_J_per_m2": "The energy to part the interface into two relaxed slabs, with the film still strained.", "shortest_distance_across_A": "The shortest distance between an atom of the substrate and one of the film.", "interface_dipole_eV": "How far joining raises the film's levels against the substrate's, from where a common vacuum level puts them."}, "search": ["the learned potential PET-MAD, with D3's dispersion, relaxed 32 placings, and has a work of separation of 1.37 J/m² for this one", "ZnSb ends, before relaxing and in one cell of its face, in Zn₂Sb₂, Zn₂Sb₂ at 1.5 Å", "HfH₂ ends, before relaxing and in one cell of its face, in H, Hf at 0.7 Å, H at 1.3 Å, H at 2.7 Å"], "other_endings": [], "bonding": "shortest distance across 2.17 Å (H–Zn, the film's atom first); contacts within 1.17 times their covalent radii and 0.7 Å of both atoms' shortest: Hf–Zn 5.0 per nm² at 2.80–3.14 Å, Hf–Sb 7.0 per nm² at 2.93–3.39 Å", "structure": {"cell_A": [[0.0, 8.097, 0.0], [-12.388, 0.0, 0.0], [0.0, 0.0, 46.08]], "symbols": "Zn Zn Sb Sb Sb Sb Zn Zn Zn Zn Sb Sb Sb Sb Zn Zn Zn Zn Sb Sb Sb Sb Zn Zn Zn Zn Sb Sb Sb Sb Zn Zn Zn Zn Sb Sb Sb Sb Zn Zn Zn Zn Sb Sb Sb Sb Zn Zn Zn Zn Sb Sb Sb Sb Zn Zn Zn Zn Sb Sb Sb Sb Zn Zn Zn Zn Sb Sb Sb Sb Zn Zn Zn Zn Sb Sb Sb Sb Zn Zn Zn Zn Sb Sb Sb Sb Zn Zn Zn Zn Sb Sb Sb Sb Zn Zn H Hf H H Hf H H Hf H H Hf H H Hf H H Hf H H Hf H H Hf H H Hf H H Hf H H Hf H H Hf H H Hf H H Hf H H Hf H H Hf H H Hf H H Hf H H Hf H H Hf H H Hf H H Hf H H Hf H H Hf H H Hf H H Hf H H Hf H H Hf H H Hf H H Hf H H Hf H H Hf H H Hf H H Hf H H Hf H H Hf H H Hf H H Hf H H Hf H H Hf H H Hf H H Hf H H Hf H H Hf H", "substrate_atoms": 96, "positions_from_the_learned_potential_A": [[-3.65, 7.17, 7.67], [-0.56, 4.98, 7.66], [-5.34, 0.86, 6.7], [-2.24, 3.2, 6.7], [-0.96, 7.44, 8.28], [-4.06, 4.7, 8.28], [-3.01, 1.38, 8.45], [-6.11, 2.67, 8.46], [-5.99, 7.08, 10.65], [-2.9, 5.07, 10.64], [-4.01, 0.89, 10.86], [-0.92, 3.17, 10.86], [-2.22, 7.21, 12.11], [-5.31, 4.93, 12.11], [-0.24, 1.02, 12.28], [-3.34, 3.02, 12.28], [-3.34, 7.07, 14.51], [-0.24, 5.07, 14.51], [-5.31, 0.89, 14.67], [-2.22, 3.16, 14.67], [-0.88, 7.21, 15.95], [-3.98, 4.93, 15.95], [-2.86, 1.02, 16.12], [-5.95, 3.02, 16.12], [-5.95, 7.07, 18.35], [-2.86, 5.07, 18.35], [-3.98, 0.89, 18.52], [-0.88, 3.16, 18.52], [-2.22, 7.21, 19.8], [-5.31, 4.93, 19.8], [-0.24, 1.02, 19.97], [-3.34, 3.02, 19.97], [-3.34, 7.07, 22.2], [-0.24, 5.07, 22.2], [-5.31, 0.89, 22.37], [-2.22, 3.16, 22.37], [-0.91, 7.24, 23.59], [-4.0, 4.91, 23.61], [-2.9, 1.04, 23.83], [-5.97, 3.03, 23.75], [-6.02, 7.17, 25.98], [-2.89, 4.78, 25.97], [-4.02, 0.78, 26.27], [-0.88, 2.98, 26.19], [-2.18, 6.96, 27.26], [-5.19, 5.0, 27.48], [-0.37, 0.83, 27.72], [-3.18, 2.79, 27.78], [-9.84, 7.17, 7.67], [-6.75, 4.98, 7.66], [-11.53, 0.86, 6.7], [-8.43, 3.2, 6.7], [-7.16, 7.44, 8.28], [-10.26, 4.7, 8.28], [-9.2, 1.38, 8.45], [-12.3, 2.67, 8.46], [-12.19, 7.08, 10.65], [-9.09, 5.07, 10.64], [-10.21, 0.89, 10.86], [-7.11, 3.17, 10.86], [-8.41, 7.21, 12.11], [-11.51, 4.93, 12.11], [-6.44, 1.02, 12.28], [-9.53, 3.02, 12.28], [-9.53, 7.07, 14.51], [-6.44, 5.07, 14.51], [-11.51, 0.89, 14.67], [-8.41, 3.16, 14.67], [-7.08, 7.21, 15.95], [-10.17, 4.93, 15.95], [-9.05, 1.02, 16.12], [-12.15, 3.02, 16.12], [-12.15, 7.07, 18.35], [-9.05, 5.07, 18.35], [-10.17, 0.89, 18.52], [-7.08, 3.16, 18.52], [-8.41, 7.21, 19.8], [-11.51, 4.93, 19.8], [-6.44, 1.02, 19.97], [-9.53, 3.02, 19.97], [-9.53, 7.07, 22.2], [-6.44, 5.07, 22.2], [-11.51, 0.89, 22.37], [-8.41, 3.16, 22.37], [-7.11, 7.23, 23.6], [-10.19, 4.93, 23.61], [-9.12, 1.04, 23.88], [-12.16, 3.01, 23.78], [-12.19, 7.05, 25.95], [-9.15, 5.11, 26.02], [-10.22, 0.79, 26.36], [-7.08, 3.32, 26.16], [-8.2, 7.24, 27.48], [-11.52, 4.83, 27.4], [-6.37, 1.36, 27.76], [-9.39, 3.03, 27.57], [-11.81, 2.48, 39.38], [-12.2, 4.27, 38.53], [-11.48, 0.96, 37.8], [-12.25, 4.49, 36.49], [-11.53, 1.16, 35.72], [-11.92, 2.98, 35.0], [-11.58, 1.34, 33.7], [-11.98, 3.16, 32.99], [-12.37, 4.98, 32.26], [-12.05, 3.33, 30.94], [-10.18, 2.97, 30.26], [-11.65, 1.86, 29.48], [-1.67, 4.69, 39.38], [-2.07, 6.48, 38.53], [-1.35, 3.17, 37.8], [-2.11, 6.7, 36.49], [-1.39, 3.37, 35.72], [-1.79, 5.19, 35.0], [-1.45, 3.53, 33.7], [-1.85, 5.36, 32.97], [-2.24, 7.17, 32.24], [-1.89, 5.49, 30.93], [-0.01, 5.17, 30.2], [-1.49, 4.05, 29.42], [-10.68, 5.42, 39.38], [-11.08, 7.22, 38.53], [-10.36, 3.91, 37.8], [-11.12, 7.43, 36.49], [-10.4, 4.1, 35.72], [-10.8, 5.92, 35.0], [-10.43, 4.28, 33.7], [-10.84, 6.11, 32.99], [-11.26, 7.94, 32.26], [-10.89, 6.33, 30.97], [-9.02, 5.9, 30.19], [-10.53, 4.78, 29.73], [-0.54, 7.63, 39.38], [-0.94, 1.33, 38.53], [-0.22, 6.12, 37.8], [-0.99, 1.54, 36.49], [-0.27, 6.31, 35.72], [-0.66, 0.04, 35.0], [-0.32, 6.49, 33.7], [-0.73, 0.22, 32.98], [-1.12, 2.03, 32.21], [-0.8, 0.4, 30.95], [-11.33, 0.07, 30.23], [-0.36, 6.95, 29.5], [-2.8, 1.74, 39.38], [-3.19, 3.54, 38.53], [-2.47, 0.23, 37.8], [-3.24, 3.75, 36.49], [-2.52, 0.42, 35.72], [-2.92, 2.24, 35.0], [-2.58, 0.59, 33.7], [-2.97, 2.4, 32.97], [-3.36, 4.2, 32.2], [-3.02, 2.5, 30.93], [-1.17, 2.21, 30.12], [-2.66, 0.99, 29.44], [-5.05, 3.95, 39.38], [-5.44, 5.75, 38.53], [-4.72, 2.44, 37.8], [-5.49, 5.96, 36.49], [-4.77, 2.63, 35.72], [-5.17, 4.45, 35.0], [-4.82, 2.78, 33.69], [-5.22, 4.59, 32.95], [-5.61, 6.4, 32.21], [-5.27, 4.63, 30.91], [-3.39, 4.3, 30.14], [-4.92, 3.11, 29.56], [-3.92, 6.89, 39.38], [-4.32, 0.59, 38.53], [-3.6, 5.38, 37.8], [-4.37, 0.81, 36.49], [-3.64, 5.58, 35.72], [-4.04, 7.4, 35.0], [-3.71, 5.73, 33.69], [-4.1, 7.55, 32.96], [-4.49, 1.26, 32.18], [-4.12, 7.62, 30.92], [-2.25, 7.3, 30.13], [-3.75, 6.13, 29.55], [-6.18, 1.01, 39.38], [-6.57, 2.8, 38.53], [-5.85, 7.59, 37.8], [-6.62, 3.02, 36.49], [-5.9, 7.78, 35.72], [-6.29, 1.51, 35.0], [-5.94, 7.95, 33.69], [-6.34, 1.67, 32.94], [-6.74, 3.46, 32.14], [-6.38, 1.74, 30.9], [-4.51, 1.32, 30.11], [-6.0, 0.13, 29.54], [-8.43, 3.21, 39.38], [-8.82, 5.01, 38.53], [-8.1, 1.7, 37.8], [-8.87, 5.22, 36.49], [-8.15, 1.9, 35.72], [-8.55, 3.72, 35.0], [-8.18, 2.07, 33.69], [-8.57, 3.89, 32.97], [-8.98, 5.71, 32.24], [-8.59, 4.04, 30.91], [-6.8, 3.5, 30.01], [-8.42, 2.44, 29.42], [-7.3, 6.16, 39.38], [-7.7, 7.96, 38.53], [-6.98, 4.65, 37.8], [-7.75, 0.07, 36.49], [-7.02, 4.84, 35.72], [-7.42, 6.66, 35.0], [-7.05, 5.01, 33.69], [-7.46, 6.83, 32.97], [-7.86, 0.54, 32.21], [-7.46, 6.94, 30.93], [-5.61, 6.43, 30.15], [-7.23, 5.36, 29.5], [-9.55, 0.27, 39.38], [-9.95, 2.07, 38.53], [-9.23, 6.85, 37.8], [-10.0, 2.28, 36.49], [-9.27, 7.05, 35.72], [-9.67, 0.77, 35.0], [-9.3, 7.22, 33.7], [-9.71, 0.95, 32.99], [-10.1, 2.77, 32.28], [-9.76, 1.13, 30.96], [-7.91, 0.63, 30.13], [-9.55, 7.68, 29.64]], "relaxed_positions_A": [[-3.65, 7.17, 7.67], [-0.56, 4.98, 7.66], [-5.34, 0.86, 6.7], [-2.24, 3.2, 6.7], [-0.96, 7.44, 8.28], [-4.06, 4.7, 8.28], [-3.01, 1.38, 8.45], [-6.11, 2.67, 8.46], [-5.99, 7.08, 10.65], [-2.9, 5.07, 10.64], [-4.01, 0.89, 10.86], [-0.92, 3.17, 10.86], [-2.22, 7.21, 12.11], [-5.31, 4.93, 12.11], [-0.24, 1.02, 12.28], [-3.34, 3.02, 12.28], [-3.34, 7.07, 14.51], [-0.24, 5.07, 14.51], [-5.31, 0.89, 14.67], [-2.22, 3.16, 14.67], [-0.88, 7.21, 15.95], [-3.98, 4.93, 15.95], [-2.86, 1.02, 16.12], [-5.95, 3.02, 16.12], [-5.95, 7.07, 18.35], [-2.86, 5.07, 18.35], [-3.98, 0.89, 18.52], [-0.88, 3.16, 18.52], [-2.22, 7.21, 19.8], [-5.31, 4.93, 19.8], [-0.24, 1.02, 19.97], [-3.34, 3.02, 19.97], [-3.34, 7.07, 22.2], [-0.24, 5.07, 22.2], [-5.31, 0.89, 22.37], [-2.22, 3.16, 22.37], [-0.9, 7.24, 23.61], [-3.99, 4.91, 23.63], [-2.89, 1.05, 23.84], [-5.96, 3.04, 23.78], [-6.06, 7.23, 26.07], [-2.89, 4.82, 26.01], [-4.01, 0.81, 26.28], [-0.9, 2.99, 26.17], [-2.17, 6.99, 27.28], [-5.16, 5.04, 27.52], [-0.34, 0.86, 27.77], [-3.14, 2.8, 27.81], [-9.84, 7.17, 7.67], [-6.75, 4.98, 7.66], [-11.53, 0.86, 6.7], [-8.43, 3.2, 6.7], [-7.16, 7.44, 8.28], [-10.26, 4.7, 8.28], [-9.2, 1.38, 8.45], [-12.3, 2.67, 8.46], [-12.19, 7.08, 10.65], [-9.09, 5.07, 10.64], [-10.21, 0.89, 10.86], [-7.11, 3.17, 10.86], [-8.41, 7.21, 12.11], [-11.51, 4.93, 12.11], [-6.44, 1.02, 12.28], [-9.53, 3.02, 12.28], [-9.53, 7.07, 14.51], [-6.44, 5.07, 14.51], [-11.51, 0.89, 14.67], [-8.41, 3.16, 14.67], [-7.08, 7.21, 15.95], [-10.17, 4.93, 15.95], [-9.05, 1.02, 16.12], [-12.15, 3.02, 16.12], [-12.15, 7.07, 18.35], [-9.05, 5.07, 18.35], [-10.17, 0.89, 18.52], [-7.08, 3.16, 18.52], [-8.41, 7.21, 19.8], [-11.51, 4.93, 19.8], [-6.44, 1.02, 19.97], [-9.53, 3.02, 19.97], [-9.53, 7.07, 22.2], [-6.44, 5.07, 22.2], [-11.51, 0.89, 22.37], [-8.41, 3.16, 22.37], [-7.09, 7.22, 23.63], [-10.19, 4.94, 23.62], [-9.11, 1.03, 23.87], [-12.14, 3.02, 23.77], [-12.17, 7.09, 25.99], [-9.21, 5.15, 26.06], [-10.2, 0.86, 26.33], [-7.08, 3.39, 26.21], [-8.27, 7.27, 27.52], [-11.57, 4.82, 27.45], [-6.41, 1.37, 27.79], [-9.36, 3.11, 27.64], [-11.81, 2.43, 39.41], [-12.2, 4.23, 38.56], [-11.48, 0.92, 37.83], [-12.25, 4.44, 36.53], [-11.53, 1.11, 35.76], [-11.93, 2.93, 35.04], [-11.57, 1.31, 33.74], [-11.98, 3.14, 33.01], [-12.37, 4.96, 32.3], [-12.03, 3.32, 30.96], [-10.15, 2.97, 30.32], [-11.59, 1.83, 29.5], [-1.67, 4.64, 39.41], [-2.07, 6.44, 38.56], [-1.35, 3.13, 37.83], [-2.12, 6.65, 36.53], [-1.39, 3.32, 35.76], [-1.79, 5.14, 35.04], [-1.45, 3.51, 33.72], [-1.84, 5.34, 33.0], [-2.24, 7.15, 32.28], [-1.88, 5.46, 30.95], [0.01, 5.17, 30.26], [-1.47, 4.03, 29.46], [-10.68, 5.38, 39.41], [-11.08, 7.17, 38.56], [-10.36, 3.86, 37.83], [-11.13, 7.39, 36.53], [-10.4, 4.06, 35.76], [-10.8, 5.88, 35.04], [-10.43, 4.25, 33.73], [-10.84, 6.08, 33.01], [-11.25, 7.92, 32.3], [-10.87, 6.31, 31.0], [-9.01, 5.88, 30.24], [-10.5, 4.76, 29.72], [-0.55, 7.58, 39.41], [-0.94, 1.28, 38.56], [-0.22, 6.07, 37.83], [-0.99, 1.5, 36.53], [-0.27, 6.27, 35.76], [-0.67, -0.01, 35.04], [-0.32, 6.47, 33.73], [-0.72, 0.2, 33.01], [-1.12, 2.02, 32.22], [-0.79, 0.39, 30.97], [-11.3, 0.06, 30.31], [-0.33, 6.94, 29.54], [-2.8, 1.7, 39.41], [-3.2, 3.49, 38.56], [-2.47, 0.18, 37.83], [-3.24, 3.7, 36.53], [-2.52, 0.38, 35.76], [-2.92, 2.2, 35.04], [-2.58, 0.57, 33.72], [-2.97, 2.39, 32.97], [-3.36, 4.19, 32.23], [-3.0, 2.49, 30.96], [-1.15, 2.19, 30.17], [-2.64, 0.95, 29.49], [-5.05, 3.9, 39.41], [-5.45, 5.7, 38.56], [-4.73, 2.39, 37.83], [-5.5, 5.91, 36.53], [-4.77, 2.59, 35.76], [-5.17, 4.41, 35.04], [-4.81, 2.76, 33.71], [-5.22, 4.57, 32.97], [-5.61, 6.39, 32.26], [-5.28, 4.6, 30.93], [-3.39, 4.28, 30.18], [-4.92, 3.09, 29.55], [-3.93, 6.85, 39.41], [-4.32, 0.55, 38.56], [-3.6, 5.34, 37.83], [-4.37, 0.76, 36.53], [-3.65, 5.53, 35.76], [-4.04, 7.35, 35.04], [-3.7, 5.71, 33.72], [-4.09, 7.54, 32.98], [-4.48, 1.24, 32.2], [-4.11, 7.62, 30.95], [-2.24, 7.27, 30.19], [-3.74, 6.13, 29.58], [-6.18, 0.96, 39.41], [-6.57, 2.76, 38.56], [-5.85, 7.54, 37.83], [-6.62, 2.97, 36.53], [-5.9, 7.74, 35.76], [-6.3, 1.46, 35.04], [-5.93, 7.93, 33.72], [-6.33, 1.65, 32.95], [-6.74, 3.45, 32.16], [-6.35, 1.73, 30.93], [-4.49, 1.32, 30.13], [-5.97, 0.09, 29.49], [-8.43, 3.17, 39.41], [-8.83, 4.96, 38.56], [-8.1, 1.65, 37.83], [-8.87, 5.18, 36.53], [-8.15, 1.85, 35.76], [-8.55, 3.67, 35.04], [-8.17, 2.05, 33.72], [-8.56, 3.88, 32.99], [-8.98, 5.7, 32.27], [-8.56, 4.03, 30.95], [-6.8, 3.48, 30.04], [-8.41, 2.37, 29.44], [-7.3, 6.11, 39.41], [-7.7, 7.91, 38.56], [-6.98, 4.6, 37.83], [-7.75, 0.02, 36.53], [-7.02, 4.79, 35.76], [-7.42, 6.61, 35.04], [-7.05, 4.99, 33.71], [-7.46, 6.82, 33.0], [-7.87, 0.53, 32.25], [-7.45, 6.92, 30.97], [-5.61, 6.42, 30.24], [-7.21, 5.35, 29.57], [-9.56, 0.22, 39.41], [-9.95, 2.02, 38.56], [-9.23, 6.81, 37.83], [-10.0, 2.23, 36.53], [-9.28, 7.0, 35.76], [-9.67, 0.73, 35.04], [-9.31, 7.2, 33.73], [-9.71, 0.94, 33.02], [-10.1, 2.76, 32.32], [-9.72, 1.12, 30.99], [-7.88, 0.6, 30.19], [-9.54, 7.69, 29.69]], "largest_force_eV_per_A": 0.038}, "notes_on_the_results": {"warnings": ["The comparison with measurements had no search of the whole zone, and took every spin–orbit shift from r²SCAN, so it doesn't test how the edges of ZnSb are found here."]}, "run_times": ["structure search with the learned potential PET-MAD and D3 (228 atoms): 411 s on 16 vCPUs (AMD EPYC).", "r²SCAN+rVV10 potentials and edges of a bulk crystal in our DFT code (16 atoms): 7 s on 16 vCPUs (AMD EPYC).", "HSE06 band edges of a bulk crystal in our DFT code (16 atoms): 23 s on 16 vCPUs (AMD EPYC).", "r²SCAN+rVV10 relaxation of a slab in our DFT code, 3 runs (96 to 228 atoms): 81 to 657 s each on 16 vCPUs (AMD EPYC, Intel Xeon).", "r²SCAN+rVV10 single point of a slab in our DFT code (228 atoms): 581 s on 60 vCPUs (Intel Xeon).", "r²SCAN+rVV10 single point of a slab in our DFT code, 2 runs (96 to 132 atoms): 151 to 372 s each on 16 vCPUs (Intel Xeon).", "HSE06 band edges of ZnSb, at listed points and over the zone, in our DFT code (16 atoms): 21 s on 16 vCPUs (AMD EPYC)."]}